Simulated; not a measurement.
{"material": "R-3m Ba₃V₂O₈(0001) on R-3m Ba₃Nb₂O₈(0001)", "family": "junctions of semiconductors and insulators", "design": {"substrate": "Ba3Nb2O8", "film": "Ba3V2O8", "fit": 1}, "method": "One abrupt interface between two stoichiometric slabs in vacuum, at 0 K, with the film strained to the substrate. Indices are on the axes of each space group's standard setting. Each crystal was relaxed beforehand in r²SCAN+rVV10 in VASP. The learned potential PET-MAD ranked its faces and endings, and with D3 chose the arrangement, and but for magnetic metals and some other magnets set the film's thinning and inner displacements and each slab's far face, which DFT holds as they are. r²SCAN+rVV10 in our DFT code (PAW, 480 eV, dipole correction) relaxed up to 6 Å on each side of the interface, and the same atoms of each slab alone, for up to three pairs of endings. The values are those of the pair with the highest work of separation less the cost of its two cuts, which is the potential's less what the bare slabs gain in DFT. Band edges are those of the unstrained bulk crystals in HSE06, plus any spin–orbit shift from r²SCAN in VASP, lined up by the atoms' potentials in each slab's middle, and followed to the interface along any field there.", "check_against_measurements": {"summary": "The valence offsets were compared with published measurements on 103 pairs, whatever face was measured, and the conduction offsets on 40, many of them derived from measured gaps. They were 0.91 and 0.93 eV off (root mean square). Half of the valence offsets were within 0.38 eV, but 19 missed by over 1 eV, and the worst by 3.9 eV. Sorted afterwards, those with a face that is said to be made neutral by a partly filled plane, or with a warning of a field, did no better than predicting no change, and those with a gap of over 6 eV were about 1.2 eV off. The work and the dipole are unchecked. About a fifth of the library was added after this comparison: most of its magnets, ordered alloys and semimetals, every crystal of over 24 atoms, and those with Pr, Nd or a noble gas.", "properties": {"valence offset": {"bar": "missed, with a mean error in a change of 0.92 eV, against a bar of 0.35 and 1.76 for predicting no change", "least_change_taken_as_resolved": "0.95 eV"}, "conduction offset": {"bar": "missed, with a mean error in a change of 0.70 eV, against a bar of 0.35 and 1.42 for predicting no change", "least_change_taken_as_resolved": "0.95 eV"}}}, "known_limit": "Our DFT code often warns that a k-mesh, which is shifted off Γ, lacks the crystal's symmetry. For 107 bulk crystals with that warning, the HSE06 gaps were within 0.1 eV of VASP's. Its effect on the slabs is untested.", "warnings": ["Nothing tests how far the two crystals would react in time, or whether this interface could be grown. Other faces, endings or oxygen contents can give very different values."], "substrate": {"formula": "Ba3Nb2O8", "space_group": "R-3m", "lattice_lengths_A": [6.006, 6.006, 21.349], "face": "(0001)", "cells_in_the_ending": 1, "outer_planes_before_relaxing": "Ba, O₃ at 0.7 Å, Nb at 1.3 Å, O at 2.6 Å", "on_the_relaxed_bare_face": "each element's outermost atom lies at a depth of 0.0 Å for Ba, 0.4 Å for O and 1.2 Å for Nb", "hse06_gap_eV": 6.19, "r2scan_rvv10_gap_without_spin_orbit_coupling_eV": 5.24, "spin_orbit_coupling_included": true, "bare_ionisation_energy_eV": 5.45, "bare_electron_affinity_eV": -0.74}, "film": {"formula": "Ba3V2O8", "space_group": "R-3m", "lattice_lengths_A": [5.751, 5.751, 21.286], "face": "(0001)", "cells_in_the_ending": 1, "outer_planes_before_relaxing": "Ba, O₃ at 0.6 Å, V at 1.2 Å, BaO₂ at 2.7 Å", "on_the_relaxed_bare_face": "each element's outermost atom lies at a depth of 0.0 Å for Ba, 0.4 Å for O and 1.0 Å for V", "note": "The lattice lengths are the unstrained crystal's, and the bare levels the strained film's.", "hse06_gap_eV": 5.34, "r2scan_rvv10_gap_without_spin_orbit_coupling_eV": 4.16, "spin_orbit_coupling_included": true, "bare_ionisation_energy_eV": 5.56, "bare_electron_affinity_eV": 0.22}, "fit": "1 cell of Ba₃V₂O₈(0001) on 1 of Ba₃Nb₂O₈(0001), with [2-1-10] along [1-210], in 31.2 Å² and 78 atoms; the film is strained by +4.4% and +4.4% in the plane and −2.6% along its normal", "values": {"valence_offset_eV": -0.01, "conduction_offset_eV": -0.86, "work_of_separation_J_per_m2": 1.48, "shortest_distance_across_A": 2.73, "interface_dipole_eV": 0.1, "alignment": "between types I and II, as the two valence edges are nearly level"}, "standard_errors": {}, "definitions": {"valence_offset_eV": "The film's valence edge less the substrate's.", "conduction_offset_eV": "The film's conduction edge less the substrate's.", "work_of_separation_J_per_m2": "The energy to part the interface into two relaxed slabs, with the film still strained.", "shortest_distance_across_A": "The shortest distance between an atom of the substrate and one of the film.", "interface_dipole_eV": "How far joining raises the film's levels against the substrate's, from where a common vacuum level puts them."}, "search": ["the learned potential PET-MAD, with D3's dispersion, relaxed 32 placings, and has a work of separation of 1.42 J/m² for this one", "Ba₃Nb₂O₈ ends, before relaxing and in one cell of its face, in Ba, O₃ at 0.7 Å, Nb at 1.3 Å, O at 2.6 Å", "Ba₃V₂O₈ ends, before relaxing and in one cell of its face, in Ba, O₃ at 0.6 Å, V at 1.2 Å, BaO₂ at 2.7 Å"], "other_endings": [], "bonding": "shortest distance across 2.73 Å (Ba–O, the film's atom first); contacts within 1.17 times their covalent radii and 0.7 Å of both atoms' shortest: Ba–O 9.6 per nm² at 2.73–2.75 Å, O–Ba 9.6 per nm² at 2.76–2.77 Å", "structure": {"cell_A": [[6.006, 0.0, 0.0], [-3.003, 5.201, 0.0], [0.0, 0.0, 53.76]], "symbols": "Ba O O O Nb O Ba O Nb O O O Ba Ba O O O Nb O Ba O Nb O O O Ba Ba O O O Nb O Ba O Nb O O O Ba Ba O O O V O Ba O V O O O Ba Ba O O O V O Ba O V O O O Ba Ba O O O V O Ba O V O O O Ba", "substrate_atoms": 39, "positions_from_the_learned_potential_A": [[3.0, 5.2, 6.71], [4.67, 2.22, 7.31], [1.75, 2.94, 7.32], [2.59, 0.05, 7.29], [3.0, 1.73, 7.93], [-2.99, 5.19, 9.15], [-0.01, 3.48, 9.36], [3.01, 1.7, 9.77], [0.0, 0.0, 11.0], [1.5, 4.33, 11.61], [-1.5, 4.33, 11.61], [0.0, 1.74, 11.61], [3.0, 1.73, 12.31], [-0.0, 3.47, 13.7], [1.51, 0.87, 14.4], [4.5, 0.87, 14.4], [3.0, 3.46, 14.4], [-3.0, 5.2, 15.02], [-0.0, 3.47, 16.26], [3.0, 1.73, 16.56], [0.0, 0.0, 16.86], [0.0, 3.47, 18.1], [4.5, 2.6, 18.73], [1.51, 2.6, 18.73], [3.0, 0.01, 18.73], [0.0, 0.0, 19.42], [3.0, 1.73, 20.82], [1.51, 4.34, 21.51], [-1.51, 4.34, 21.51], [0.0, 1.73, 21.51], [-0.0, 3.47, 22.14], [3.03, 1.85, 23.37], [3.0, 5.13, 23.69], [0.01, 3.54, 23.98], [3.02, 1.74, 25.21], [1.44, 0.95, 25.79], [4.47, 0.75, 25.8], [3.13, 3.46, 25.87], [0.02, 3.46, 26.53], [0.03, 3.47, 47.05], [4.57, 1.22, 46.58], [2.7, 3.33, 46.55], [1.82, 0.66, 46.56], [3.04, 1.73, 46.01], [0.03, 3.46, 44.63], [0.02, 0.01, 44.57], [3.05, 1.72, 44.31], [0.03, 3.47, 42.93], [-1.47, 4.12, 42.4], [0.22, 1.85, 42.4], [1.34, 4.44, 42.4], [3.03, 1.74, 41.79], [0.03, 0.0, 40.29], [1.53, 2.83, 39.68], [-0.17, 5.09, 39.68], [-1.28, 2.49, 39.68], [0.03, 3.47, 39.12], [0.03, 0.0, 37.73], [3.03, 1.74, 37.58], [0.03, 3.47, 37.43], [0.03, 0.0, 36.04], [4.54, 0.65, 35.48], [3.22, 3.58, 35.49], [1.34, 0.98, 35.48], [0.03, 3.47, 34.88], [3.03, 1.73, 33.37], [-1.47, 4.56, 32.77], [-0.17, 1.62, 32.77], [1.73, 4.22, 32.77], [0.03, 0.0, 32.22], [3.02, 1.68, 30.82], [0.03, 3.51, 30.7], [-2.97, 5.18, 30.53], [3.03, 1.73, 29.13], [1.64, 2.6, 28.6], [2.97, 0.1, 28.56], [4.47, 2.5, 28.6], [0.02, 0.0, 27.96]], "relaxed_positions_A": [[3.0, 5.2, 6.71], [4.67, 2.22, 7.31], [1.75, 2.94, 7.32], [2.59, 0.05, 7.29], [3.0, 1.73, 7.93], [-2.99, 5.19, 9.15], [-0.01, 3.48, 9.36], [3.01, 1.7, 9.77], [0.0, 0.0, 11.0], [1.5, 4.33, 11.61], [-1.5, 4.33, 11.61], [0.0, 1.74, 11.61], [3.0, 1.73, 12.31], [0.0, 3.47, 13.7], [1.51, 0.87, 14.4], [4.5, 0.87, 14.4], [3.0, 3.46, 14.4], [-3.0, 5.2, 15.02], [0.0, 3.47, 16.26], [3.0, 1.73, 16.56], [0.0, 0.0, 16.86], [0.0, 3.47, 18.1], [4.5, 2.6, 18.73], [1.51, 2.6, 18.73], [3.0, 0.01, 18.73], [0.0, 0.0, 19.42], [3.0, 1.73, 20.82], [1.51, 4.34, 21.51], [-1.51, 4.34, 21.51], [0.0, 1.73, 21.51], [0.0, 3.47, 22.14], [3.02, 1.82, 23.39], [3.01, 5.16, 23.69], [0.0, 3.52, 23.97], [3.01, 1.74, 25.23], [1.44, 0.97, 25.82], [4.47, 0.76, 25.82], [3.13, 3.47, 25.86], [0.02, 3.46, 26.52], [0.02, 3.47, 47.05], [4.56, 1.22, 46.58], [2.69, 3.32, 46.56], [1.81, 0.65, 46.57], [3.03, 1.73, 46.02], [0.02, 3.46, 44.64], [0.01, 0.01, 44.58], [3.04, 1.71, 44.32], [0.02, 3.46, 42.94], [-1.48, 4.11, 42.4], [0.21, 1.84, 42.41], [1.33, 4.44, 42.4], [3.02, 1.73, 41.8], [0.02, -0.0, 40.29], [1.52, 2.82, 39.69], [-0.18, 5.09, 39.68], [-1.29, 2.48, 39.69], [0.02, 3.46, 39.13], [0.02, -0.0, 37.74], [3.02, 1.73, 37.59], [0.02, 3.46, 37.44], [0.02, -0.0, 36.04], [4.53, 0.64, 35.49], [3.21, 3.58, 35.49], [1.33, 0.97, 35.49], [0.02, 3.46, 34.88], [3.02, 1.73, 33.38], [-1.48, 4.56, 32.77], [-0.18, 1.62, 32.77], [1.72, 4.22, 32.77], [0.02, -0.0, 32.22], [3.02, 1.7, 30.83], [0.02, 3.49, 30.69], [-2.98, 5.18, 30.53], [3.02, 1.73, 29.14], [1.62, 2.58, 28.59], [2.98, 0.1, 28.57], [4.46, 2.51, 28.6], [0.01, 0.01, 27.96]], "largest_force_eV_per_A": 0.051}, "run_times": ["structure search with the learned potential PET-MAD and D3 (78 atoms): 180 s on 16 vCPUs (Intel Xeon).", "r²SCAN+rVV10 potentials and edges of a bulk crystal in our DFT code, 2 runs (13 atoms): 6 s each on 16 vCPUs (AMD EPYC).", "HSE06 band edges of a bulk crystal in our DFT code, 2 runs (13 atoms): 11 to 21 s each on 16 vCPUs (AMD EPYC).", "r²SCAN+rVV10 relaxation of a slab in our DFT code, 3 runs (39 to 78 atoms): 42 to 146 s each on 16 vCPUs (AMD EPYC).", "r²SCAN+rVV10 single point of a slab in our DFT code, 3 runs (39 to 78 atoms): 18 to 45 s each on 16 vCPUs (AMD EPYC, Intel Xeon)."]}